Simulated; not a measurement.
{"material": "P6₃/mmc Ti₂GaC(0001) on P-43m Cu₃NbSe₄(110)", "family": "metals on semiconductors and insulators", "design": {"substrate": "Cu3NbSe4", "film": "Ti2GaC", "fit": 1}, "method": "One abrupt interface between two stoichiometric slabs in vacuum, at 0 K, with the film strained to the substrate. Indices are on the axes of each space group's standard setting. Each crystal was relaxed beforehand in r²SCAN+rVV10 in VASP. The learned potential PET-MAD ranked its faces and endings, and with D3 chose the arrangement, and but for magnetic metals and some other magnets set the film's thinning and inner displacements and each slab's far face, which DFT holds as they are. r²SCAN+rVV10 in our DFT code (PAW, 480 eV, dipole correction) relaxed up to 6 Å on each side of the interface, and the same atoms of each slab alone, for up to three pairs of endings. The values are those of the pair with the highest work of separation less the cost of its two cuts, which is the potential's less what the bare slabs gain in DFT. Band edges are those of the unstrained bulk crystals in HSE06, plus any spin–orbit shift from r²SCAN in VASP, lined up by the atoms' potentials in each slab's middle, and followed to the interface along any field there.", "check_against_measurements": {"summary": "The barriers were compared with published measurements on 249 pairs, whatever face was measured and with a pair's two barriers related by its measured gap, and were 0.45 eV off for electrons and 0.53 for holes (root mean square), with the largest misses on wide gaps. Their differences between two substrates under one metal beat predicting none, though for electrons only narrowly without the gaps of over 5 eV, but those between two metals on one substrate didn't: they were 0.44 eV off against 0.38, though 70% of those measured at 0.2 eV or more had the right sign. The works were compared with those of 62 pairs, mostly from liquid drops on ceramics or glass and then raised by 28% (the median by which the solid metals' calculated surface energies exceed their liquids' measured surface tensions), and were 0.76 J/m² too high on average, most of all on nitrides, SiC and diamond, and their differences were worse than predicting none (1.04 against 0.54 J/m²). The dipole is unchecked. Where two metals' barriers were calculated to differ by 0.65 eV or more, the measured difference was typically a third of that, so a ranking of metals is the calculation's, and may not hold in real contacts. The 25 electron barriers that were calculated at 0.6 eV or less, with 1.5 eV or more for holes, were 0.5 eV too low on average. About a fifth of the library was added after this comparison: most of its magnets, ordered alloys and semimetals, every crystal of over 24 atoms, and those with Pr, Nd or a noble gas. Eleven electron barriers with those metals, seven of them Cr's, were then 0.77 eV off, or 0.43 without Cr on BN, which was 2.2 eV too low. Three more were stopped unfinished.", "properties": {"electron barrier": {"bar": "missed, with an error in a change of substrate of 0.63 eV, against a bar of 0.40 and 1.31 for predicting no change", "least_change_taken_as_resolved": "0.65 eV"}, "hole barrier": {"bar": "missed, with an error in a change of substrate of 0.80 eV, against a bar of 0.40 and 1.71 for predicting no change", "least_change_taken_as_resolved": "0.8 eV"}}, "failed": {"a barrier's change between two metals on one substrate": "an error of 0.44 eV, against a bar of 0.40 and 0.38 for predicting no change", "work of separation": "an error in a change of 1.04 J/m², against a bar of 0.45 and 0.54 for predicting no change"}}, "warnings": ["Nothing tests how far the two crystals would react in time, or whether this interface could be grown. Other faces, endings or oxygen contents can give very different values."], "caution": "Some of these results are doubtful; see the notes after them.", "substrate": {"formula": "Cu3NbSe4", "space_group": "P-43m", "lattice_lengths_A": [5.622, 5.622, 5.622], "face": "(110)", "cells_in_the_ending": 1, "outer_planes_before_relaxing": "CuSe, CuNbSe₂ at 2.0 Å (the cut goes through a plane of Cu₂Se₂, and leaves it partly filled, with CuSe)", "on_the_relaxed_bare_face": "each element's outermost atom lies at a depth of 0.0 Å for Se, 1.9 Å for Nb and 1.9 Å for Cu", "hse06_gap_eV": 2.15, "r2scan_rvv10_gap_without_spin_orbit_coupling_eV": 1.51, "spin_orbit_coupling_included": true, "bare_ionisation_energy_eV": 6.82, "bare_electron_affinity_eV": 4.67}, "film": {"formula": "Ti2GaC", "space_group": "P6_3/mmc", "lattice_lengths_A": [3.064, 3.064, 13.316], "face": "(0001)", "cells_in_the_ending": 1, "outer_planes_before_relaxing": "Ti, C at 1.1 Å, Ti at 2.3 Å", "on_the_relaxed_bare_face": "each element's outermost atom lies at a depth of 0.0 Å for Ti, 1.1 Å for C and 4.5 Å for Ga", "note": "The lattice lengths are the unstrained crystal's, and the bare levels the strained film's.", "bare_work_function_eV": 4.82}, "fit": "11 cells of Ti₂GaC(0001) on 2 of Cu₃NbSe₄(110), with [5-4-10] along [1-10], in 89.4 Å² and 184 atoms; the film is strained by +3.2% and −3.2% in the plane and +0.2% along its normal", "values": {"electron_barrier_eV": 0.62, "hole_barrier_eV": 1.53, "work_of_separation_J_per_m2": 2.92, "shortest_distance_across_A": 2.46, "interface_dipole_eV": -0.47}, "standard_errors": {}, "definitions": {"electron_barrier_eV": "The substrate's conduction edge less the Fermi level.", "hole_barrier_eV": "The Fermi level less the substrate's valence edge.", "work_of_separation_J_per_m2": "The energy to part the interface into two relaxed slabs, with the film still strained.", "shortest_distance_across_A": "The shortest distance between an atom of the substrate and one of the film.", "interface_dipole_eV": "How far joining raises the film's levels against the substrate's, from where a common vacuum level puts them."}, "search": ["the learned potential PET-MAD, with D3's dispersion, relaxed 64 placings of 2 pairs of endings, and has a work of separation of 3.19 J/m² for this one", "Cu₃NbSe₄ ends, before relaxing and in one cell of its face, in CuSe, CuNbSe₂ at 2.0 Å (the cut goes through a plane of Cu₂Se₂, and leaves it partly filled, with CuSe)", "Ti₂GaC ends, before relaxing and in one cell of its face, in Ti, C at 1.1 Å, Ti at 2.3 Å"], "other_endings": [], "bonding": "shortest distance across 2.46 Å (Ti–Se, the film's atom first); contacts within 1.17 times their covalent radii and 0.7 Å of both atoms' shortest: Ti–Se 17.9 per nm² at 2.46–3.22 Å, Ti–Cu 8.9 per nm² at 2.63–2.89 Å, Ti–Nb 4.5 per nm² at 2.82–3.04 Å", "structure": {"cell_A": [[0.0, 7.951, 0.0], [-11.245, 0.0, 0.0], [0.0, 0.0, 50.4]], "symbols": "Se Cu Cu Nb Se Se Se Cu Cu Se Cu Nb Se Se Se Cu Cu Se Cu Nb Se Se Se Cu Cu Se Cu Nb Se Se Se Cu Cu Se Cu Nb Se Se Se Cu Cu Se Cu Nb Se Se Cu Se Se Cu Cu Nb Se Se Se Cu Cu Se Cu Nb Se Se Se Cu Cu Se Cu Nb Se Se Se Cu Cu Se Cu Nb Se Se Se Cu Cu Se Cu Nb Se Se Se Cu Cu Se Cu Nb Se Se Cu Se Ga Ti C Ti Ga Ti C Ti Ga Ti C Ti Ga Ti C Ti Ga Ti C Ti Ga Ti C Ti Ga Ti C Ti Ga Ti C Ti Ga Ti C Ti Ga Ti C Ti Ga Ti C Ti Ga Ti C Ti Ga Ti C Ti Ga Ti C Ti Ga Ti C Ti Ga Ti C Ti Ga Ti C Ti Ga Ti C Ti Ga Ti C Ti Ga Ti C Ti Ga Ti C Ti Ga Ti C Ti", "substrate_atoms": 96, "positions_from_the_learned_potential_A": [[-1.33, 0.24, 7.48], [-2.57, 2.12, 7.98], [-5.62, 0.03, 9.5], [-2.81, 7.94, 9.45], [-4.24, 2.06, 9.59], [-4.23, 6.0, 9.45], [-1.4, 3.98, 11.47], [-2.86, 5.95, 11.45], [-2.77, 1.96, 11.51], [-1.41, 7.91, 11.47], [-5.62, 3.98, 13.46], [-2.81, 3.98, 13.46], [-4.23, 5.98, 13.46], [-4.23, 1.98, 13.46], [-1.4, 0.0, 15.44], [-2.81, 1.99, 15.45], [-2.81, 5.96, 15.45], [-1.4, 3.98, 15.46], [-5.62, 0.0, 17.44], [-2.81, 0.0, 17.44], [-4.23, 2.0, 17.44], [-4.23, 5.95, 17.44], [-1.4, 3.98, 19.41], [-2.81, 5.96, 19.43], [-2.81, 1.99, 19.43], [-1.4, 0.0, 19.44], [-5.62, 3.98, 21.41], [-2.81, 3.98, 21.41], [-4.23, 5.98, 21.41], [-4.23, 1.98, 21.41], [-1.4, 0.0, 23.39], [-2.81, 1.99, 23.4], [-2.81, 5.96, 23.4], [-1.4, 3.98, 23.41], [-5.62, 0.0, 25.39], [-2.81, 0.0, 25.39], [-4.23, 2.0, 25.39], [-4.23, 5.95, 25.39], [-1.16, 4.08, 27.52], [-2.78, 5.87, 27.36], [-2.5, 2.18, 27.05], [-1.34, 0.01, 27.33], [-5.21, 4.24, 28.42], [-2.74, 3.92, 29.47], [-3.47, 6.45, 29.67], [-4.92, 2.3, 29.85], [-0.99, 6.27, 29.78], [-1.54, 1.68, 30.04], [-6.95, 0.24, 7.48], [-8.19, 2.12, 7.98], [-11.24, 0.03, 9.5], [-8.43, 7.94, 9.45], [-9.86, 2.06, 9.59], [-9.85, 6.0, 9.45], [-7.02, 3.98, 11.47], [-8.49, 5.95, 11.45], [-8.39, 1.96, 11.51], [-7.04, 7.91, 11.47], [0.0, 3.98, 13.46], [-8.43, 3.98, 13.46], [-9.85, 5.98, 13.46], [-9.85, 1.98, 13.46], [-7.02, 0.0, 15.44], [-8.43, 1.99, 15.45], [-8.43, 5.96, 15.45], [-7.02, 3.98, 15.46], [0.0, 0.0, 17.44], [-8.43, 0.0, 17.44], [-9.85, 2.0, 17.44], [-9.85, 5.95, 17.44], [-7.02, 3.98, 19.41], [-8.43, 5.96, 19.43], [-8.43, 1.99, 19.43], [-7.02, 0.0, 19.44], [0.0, 3.98, 21.41], [-8.43, 3.98, 21.41], [-9.85, 5.98, 21.41], [-9.85, 1.98, 21.41], [-7.02, 0.0, 23.39], [-8.43, 1.99, 23.4], [-8.43, 5.96, 23.4], [-7.02, 3.98, 23.41], [0.0, 0.0, 25.39], [-8.43, 0.0, 25.39], [-9.85, 2.0, 25.39], [-9.85, 5.95, 25.39], [-7.21, 4.0, 27.18], [-8.51, 6.0, 27.37], [-8.42, 1.99, 27.37], [-6.96, 7.93, 27.35], [-11.18, 3.95, 29.7], [-8.44, 4.09, 29.45], [-9.84, 6.32, 29.46], [-8.98, 1.59, 29.74], [-6.72, 0.34, 29.79], [-6.49, 5.74, 29.97], [-8.93, 6.06, 42.92], [-7.57, 4.88, 40.79], [-9.28, 4.41, 39.63], [-8.93, 6.1, 38.49], [-7.59, 4.92, 36.34], [-8.94, 6.12, 34.17], [-9.28, 4.4, 33.09], [-7.56, 4.84, 32.01], [-6.89, 0.28, 42.92], [-5.53, 7.05, 40.79], [-7.23, 6.57, 39.63], [-6.89, 0.32, 38.49], [-5.54, 7.09, 36.34], [-6.89, 0.34, 34.17], [-7.23, 6.6, 33.05], [-5.54, 7.04, 31.92], [-7.91, 3.17, 42.92], [-6.55, 1.99, 40.79], [-8.25, 1.51, 39.63], [-7.91, 3.21, 38.49], [-6.56, 2.03, 36.34], [-7.92, 3.19, 34.2], [-8.26, 1.5, 33.02], [-6.58, 2.01, 31.86], [-3.82, 7.5, 42.92], [-2.46, 6.33, 40.79], [-4.17, 5.85, 39.63], [-3.82, 7.55, 38.49], [-2.47, 6.37, 36.34], [-3.82, 7.56, 34.15], [-4.17, 5.84, 33.03], [-2.44, 6.24, 31.93], [-4.84, 2.44, 42.92], [-3.48, 1.27, 40.79], [-5.19, 0.79, 39.63], [-4.85, 2.49, 38.49], [-3.5, 1.31, 36.34], [-4.84, 2.48, 34.16], [-5.19, 0.81, 33.0], [-3.45, 1.33, 31.83], [-5.86, 5.34, 42.92], [-4.5, 4.16, 40.79], [-6.21, 3.68, 39.63], [-5.87, 5.38, 38.49], [-4.52, 4.2, 36.34], [-5.86, 5.38, 34.19], [-6.2, 3.67, 33.04], [-4.55, 4.17, 31.83], [-0.75, 6.78, 42.92], [-10.64, 5.6, 40.79], [-1.1, 5.13, 39.63], [-0.76, 6.82, 38.49], [-10.65, 5.65, 36.34], [-0.74, 6.82, 34.17], [-1.08, 5.12, 33.07], [-10.61, 5.55, 31.86], [-1.78, 1.72, 42.92], [-0.42, 0.54, 40.79], [-2.12, 0.07, 39.63], [-1.78, 1.76, 38.49], [-0.43, 0.59, 36.34], [-1.79, 1.76, 34.18], [-2.13, 0.06, 33.0], [-0.44, 0.53, 31.91], [-2.8, 4.61, 42.92], [-1.44, 3.43, 40.79], [-3.14, 2.96, 39.63], [-2.8, 4.65, 38.49], [-1.45, 3.48, 36.34], [-2.82, 4.64, 34.18], [-3.15, 2.96, 33.01], [-1.42, 3.46, 31.92], [-9.95, 1.0, 42.92], [-8.59, 7.77, 40.79], [-10.3, 7.3, 39.63], [-9.96, 1.04, 38.49], [-8.61, 7.81, 36.34], [-9.95, 1.02, 34.16], [-10.27, 7.28, 32.98], [-8.57, 7.78, 31.81], [-10.98, 3.89, 42.92], [-9.62, 2.71, 40.79], [-0.08, 2.24, 39.63], [-10.98, 3.93, 38.49], [-9.63, 2.75, 36.34], [-10.99, 3.92, 34.2], [-0.07, 2.22, 33.05], [-9.62, 2.76, 31.91]], "relaxed_positions_A": [[-1.33, 0.24, 7.48], [-2.57, 2.12, 7.98], [-5.62, 0.03, 9.5], [-2.81, 7.94, 9.45], [-4.24, 2.06, 9.59], [-4.23, 6.0, 9.45], [-1.4, 3.98, 11.47], [-2.86, 5.95, 11.45], [-2.77, 1.96, 11.51], [-1.41, 7.91, 11.47], [-5.62, 3.98, 13.46], [-2.81, 3.98, 13.46], [-4.23, 5.98, 13.46], [-4.23, 1.98, 13.46], [-1.4, 0.0, 15.44], [-2.81, 1.99, 15.45], [-2.81, 5.96, 15.45], [-1.4, 3.98, 15.46], [-5.62, 0.0, 17.44], [-2.81, 0.0, 17.44], [-4.23, 2.0, 17.44], [-4.23, 5.95, 17.44], [-1.4, 3.98, 19.41], [-2.81, 5.96, 19.43], [-2.81, 1.99, 19.43], [-1.4, 0.0, 19.44], [-5.62, 3.98, 21.41], [-2.81, 3.98, 21.41], [-4.23, 5.98, 21.41], [-4.23, 1.98, 21.41], [-1.4, 0.0, 23.39], [-2.81, 1.99, 23.4], [-2.81, 5.96, 23.4], [-1.4, 3.98, 23.41], [-5.62, 0.0, 25.39], [-2.81, 0.0, 25.39], [-4.23, 2.0, 25.39], [-4.23, 5.95, 25.39], [-1.01, 4.08, 27.56], [-2.77, 5.77, 27.33], [-2.52, 2.27, 27.07], [-1.36, 0.03, 27.32], [-4.64, 3.76, 27.52], [-2.81, 3.94, 29.46], [-3.49, 6.52, 29.67], [-4.96, 2.46, 29.9], [-1.0, 6.24, 29.75], [-1.6, 1.69, 30.05], [-6.95, 0.24, 7.48], [-8.19, 2.12, 7.98], [-11.24, 0.03, 9.5], [-8.43, 7.94, 9.45], [-9.86, 2.06, 9.59], [-9.85, 6.0, 9.45], [-7.02, 3.98, 11.47], [-8.49, 5.95, 11.45], [-8.39, 1.96, 11.51], [-7.04, 7.91, 11.47], [0.0, 3.98, 13.46], [-8.43, 3.98, 13.46], [-9.85, 5.98, 13.46], [-9.85, 1.98, 13.46], [-7.02, 0.0, 15.44], [-8.43, 1.99, 15.45], [-8.43, 5.96, 15.45], [-7.02, 3.98, 15.46], [0.0, 0.0, 17.44], [-8.43, 0.0, 17.44], [-9.85, 2.0, 17.44], [-9.85, 5.95, 17.44], [-7.02, 3.98, 19.41], [-8.43, 5.96, 19.43], [-8.43, 1.99, 19.43], [-7.02, 0.0, 19.44], [0.0, 3.98, 21.41], [-8.43, 3.98, 21.41], [-9.85, 5.98, 21.41], [-9.85, 1.98, 21.41], [-7.02, 0.0, 23.39], [-8.43, 1.99, 23.4], [-8.43, 5.96, 23.4], [-7.02, 3.98, 23.41], [0.0, 0.0, 25.39], [-8.43, 0.0, 25.39], [-9.85, 2.0, 25.39], [-9.85, 5.95, 25.39], [-7.09, 3.93, 27.24], [-8.4, 5.95, 27.32], [-8.38, 1.98, 27.37], [-6.95, 7.92, 27.36], [-11.21, 3.96, 29.78], [-8.51, 4.1, 29.44], [-9.79, 6.35, 29.47], [-9.05, 1.59, 29.76], [-6.87, 0.24, 29.83], [-6.44, 5.57, 30.0], [-8.99, 6.08, 42.95], [-7.63, 4.91, 40.82], [-9.34, 4.43, 39.67], [-9.0, 6.12, 38.52], [-7.65, 4.95, 36.37], [-9.0, 6.13, 34.19], [-9.36, 4.41, 33.12], [-7.64, 4.85, 32.02], [-6.95, 0.3, 42.95], [-5.59, 7.07, 40.82], [-7.29, 6.6, 39.67], [-6.95, 0.34, 38.52], [-5.6, 7.12, 36.37], [-6.95, 0.34, 34.18], [-7.3, 6.6, 33.06], [-5.62, 7.05, 31.91], [-7.97, 3.19, 42.95], [-6.61, 2.01, 40.82], [-8.32, 1.54, 39.67], [-7.97, 3.23, 38.52], [-6.63, 2.06, 36.37], [-7.98, 3.19, 34.22], [-8.32, 1.52, 33.03], [-6.63, 2.01, 31.85], [-3.88, 7.53, 42.95], [-2.52, 6.35, 40.82], [-4.23, 5.88, 39.67], [-3.89, 7.57, 38.52], [-2.54, 6.39, 36.37], [-3.88, 7.57, 34.15], [-4.23, 5.86, 33.03], [-2.48, 6.26, 31.92], [-4.9, 2.47, 42.95], [-3.54, 1.29, 40.82], [-5.25, 0.82, 39.67], [-4.91, 2.51, 38.52], [-3.56, 1.33, 36.37], [-4.91, 2.49, 34.18], [-5.25, 0.82, 33.0], [-3.53, 1.35, 31.84], [-5.93, 5.36, 42.95], [-4.57, 4.18, 40.82], [-6.27, 3.71, 39.67], [-5.93, 5.4, 38.52], [-4.58, 4.23, 36.37], [-5.92, 5.39, 34.21], [-6.26, 3.67, 33.05], [-4.59, 4.18, 31.86], [-0.81, 6.81, 42.95], [-10.7, 5.63, 40.82], [-1.16, 5.15, 39.67], [-0.82, 6.85, 38.52], [-10.71, 5.67, 36.37], [-0.8, 6.83, 34.2], [-1.15, 5.13, 33.1], [-10.7, 5.56, 31.89], [-1.84, 1.75, 42.95], [-0.48, 0.57, 40.82], [-2.18, 0.09, 39.67], [-1.84, 1.79, 38.52], [-0.49, 0.61, 36.37], [-1.86, 1.77, 34.2], [-2.18, 0.07, 33.02], [-0.51, 0.54, 31.93], [-2.86, 4.64, 42.95], [-1.5, 3.46, 40.82], [-3.2, 2.98, 39.67], [-2.86, 4.68, 38.52], [-1.51, 3.5, 36.37], [-2.88, 4.66, 34.21], [-3.21, 2.97, 33.05], [-1.5, 3.48, 31.93], [-10.01, 1.02, 42.95], [-8.66, 7.8, 40.82], [-10.36, 7.32, 39.67], [-10.02, 1.07, 38.52], [-8.67, 7.84, 36.37], [-10.02, 1.04, 34.18], [-10.35, 7.29, 33.0], [-8.65, 7.8, 31.85], [-11.04, 3.92, 42.95], [-9.68, 2.74, 40.82], [-0.14, 2.26, 39.67], [-11.04, 3.96, 38.52], [-9.69, 2.78, 36.37], [-11.06, 3.93, 34.22], [-0.14, 2.23, 33.06], [-9.67, 2.78, 31.92]], "largest_force_eV_per_A": 0.026}, "notes_on_the_results": {"known_limit": "No atom of Cu₃NbSe₄ moved so far in the joined cell, so that slab may have rearranged differently there, or not at all. Against measurements of liquid metals on crystals with a gap, this method's works of separation did worse than predicting no change. They are those of ideal, clean faces, and can be many times the measured ones, above all on diamond, SiC and nitrides.", "warnings": ["Cu₃NbSe₄'s bare levels, and so the dipole, are those of its partly filled plane, and may be far from a real surface's. So may the line-up, where the crystals hardly bond.", "The joined cell has rearranged, moving an atom of Cu in Cu₃NbSe₄ by 3.1 Å, and another search could end elsewhere.", "Alone, the slab of Cu₃NbSe₄ has rearranged, moving an atom of Cu by 4.0 Å, much as in the joined cell. Its bare levels are that slab's, and the work is measured against it."]}, "run_times": ["structure search with the learned potential PET-MAD and D3 (184 atoms): 390 s on 16 vCPUs (AMD EPYC).", "r²SCAN+rVV10 potentials and edges of a bulk crystal in our DFT code (8 atoms): 6 s on 16 vCPUs (AMD EPYC).", "HSE06 band edges of a bulk crystal in our DFT code (8 atoms): 23 s on 16 vCPUs (AMD EPYC).", "r²SCAN+rVV10 relaxation of a slab in our DFT code, 3 runs (88 to 184 atoms): 79 to 1,950 s each on 16 vCPUs (Intel Xeon).", "r²SCAN+rVV10 single point of a slab in our DFT code (184 atoms): 787 s on 60 vCPUs (Intel Xeon).", "r²SCAN+rVV10 single point of a slab in our DFT code, 2 runs (88 to 96 atoms): 306 to 440 s each on 16 vCPUs (Intel Xeon)."]}